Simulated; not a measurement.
{"series": "NiSi (MnP type) with any excess held in solution", "what_changes": "the composition", "about": "These values are gathered from the members' own records, and the series may have further members that aren't given here. A pair of members is compared in the methods that have both. The methods disagree on it if two put it in opposite orders, each by more than any stated margin, and it's otherwise too close to tell if one is within that margin. Signs are counted likewise. A percentage is null where the mean size is within the margin. Agreement between methods doesn't show that they're right.", "quantities": [{"quantity": "the activation energy for carrying Ni through the bulk, in the direction where it's least, in eV", "methods_and_checks": ["Plane-wave DFT, on the structures of each member's meta-GGA, which began from a learned potential's search. PBEsol and RPBE are single points. An activation energy is the slope of the net transport's Arrhenius plot at 300 °C, with dilute defects in equilibrium, and includes their formation. In a compound a tracer's can be lower. This method missed its lab check. The main method differed from the measured values of 12 energies of vacancies' formation and migration by 12% on average; 5 elements' activation energies of self-diffusion by 3% on average; 5 elements' diffusion coefficients at high temperatures by a factor of 6.9 on average (all too low); 7 tracers' activation energies in compounds by 27% on average (5 too high); and 4 tracers' diffusion coefficients in compounds by a factor of 110 on average (all too low). Those are in Al, Co, Cu, Mo, MoSi2, Ni2Si, Ni3Al, NiAl, TiAl and W, and we found no firm value for Ru, Rh or Ir. Only the compounds' tracers were outside our limits. Compounds were taken as exactly stoichiometric, though a slight excess of one element can move their energies by more than these misses."], "members": [{"member": "0.2 at.% more Si", "note": "For the Si antisite with a vacancy: The potential's search left paths untried or unsettled that might be lower. For the Si interstitial: The potential's search left paths untried or unsettled that might be lower.", "r²SCAN": 2.01, "PBEsol": 2.06, "RPBE": 1.85}, {"member": "stoichiometric", "r²SCAN": 3.35, "PBEsol": 3.29, "RPBE": 3.01}, {"member": "0.2 at.% more Ni", "note": "For the Ni antisite with a vacancy: The potential's search left paths untried or unsettled that might be lower.", "r²SCAN": 1.24, "PBEsol": 1.47, "RPBE": 1.11}], "agreement": {"margin": 0.05, "all methods": {"on_each_member's_sign": {"agree": 3, "disagree": 0}, "on_each_pair's_order": {"agree": 3, "disagree": 0}}, "PBEsol against r²SCAN": {"on_each_member's_sign": {"agree": 3, "disagree": 0}, "on_each_pair's_order": {"agree": 3, "disagree": 0}, "mean_difference": 0.0733, "mean_absolute_difference_as_percent_of_the_mean_size": 5.2, "mean_absolute_difference_in_changes_between_members_as_percent_of_their_mean_size": 13.7}, "RPBE against r²SCAN": {"on_each_member's_sign": {"agree": 3, "disagree": 0}, "on_each_pair's_order": {"agree": 3, "disagree": 0}, "mean_difference": -0.21, "mean_absolute_difference_as_percent_of_the_mean_size": 9.5, "mean_absolute_difference_in_changes_between_members_as_percent_of_their_mean_size": 10.0}}}, {"quantity": "the activation energy for carrying Si through the bulk, in the direction where it's least, in eV", "methods_and_checks": ["Plane-wave DFT, on the structures of each member's meta-GGA, which began from a learned potential's search. PBEsol and RPBE are single points. An activation energy is the slope of the net transport's Arrhenius plot at 300 °C, with dilute defects in equilibrium, and includes their formation. In a compound a tracer's can be lower. This method missed its lab check. The main method differed from the measured values of 12 energies of vacancies' formation and migration by 12% on average; 5 elements' activation energies of self-diffusion by 3% on average; 5 elements' diffusion coefficients at high temperatures by a factor of 6.9 on average (all too low); 7 tracers' activation energies in compounds by 27% on average (5 too high); and 4 tracers' diffusion coefficients in compounds by a factor of 110 on average (all too low). Those are in Al, Co, Cu, Mo, MoSi2, Ni2Si, Ni3Al, NiAl, TiAl and W, and we found no firm value for Ru, Rh or Ir. Only the compounds' tracers were outside our limits. Compounds were taken as exactly stoichiometric, though a slight excess of one element can move their energies by more than these misses."], "members": [{"member": "0.2 at.% more Si", "note": "For the Si antisite with a vacancy: The potential's search left paths untried or unsettled that might be lower. For the Si interstitial: The potential's search left paths untried or unsettled that might be lower.", "r²SCAN": 1.95, "PBEsol": 1.94, "RPBE": 1.74}, {"member": "stoichiometric", "r²SCAN": 2.37, "PBEsol": 2.54, "RPBE": 2.16}, {"member": "0.2 at.% more Ni", "note": "For the Ni antisite with a vacancy: The potential's search left paths untried or unsettled that might be lower.", "r²SCAN": 1.39, "PBEsol": 1.62, "RPBE": 1.26}], "agreement": {"margin": 0.05, "all methods": {"on_each_member's_sign": {"agree": 3, "disagree": 0}, "on_each_pair's_order": {"agree": 3, "disagree": 0}}, "PBEsol against r²SCAN": {"on_each_member's_sign": {"agree": 3, "disagree": 0}, "on_each_pair's_order": {"agree": 3, "disagree": 0}, "mean_difference": 0.13, "mean_absolute_difference_as_percent_of_the_mean_size": 7.2, "mean_absolute_difference_in_changes_between_members_as_percent_of_their_mean_size": 24.5}, "RPBE against r²SCAN": {"on_each_member's_sign": {"agree": 3, "disagree": 0}, "on_each_pair's_order": {"agree": 3, "disagree": 0}, "mean_difference": -0.183, "mean_absolute_difference_as_percent_of_the_mean_size": 9.6, "mean_absolute_difference_in_changes_between_members_as_percent_of_their_mean_size": 8.2}}}, {"quantity": "the activation energy for carrying whole formula units through the bulk, in the direction where it's least, in eV", "methods_and_checks": ["Plane-wave DFT, on the structures of each member's meta-GGA, which began from a learned potential's search. PBEsol and RPBE are single points. An activation energy is the slope of the net transport's Arrhenius plot at 300 °C, with dilute defects in equilibrium, and includes their formation. In a compound a tracer's can be lower. This method missed its lab check. The main method differed from the measured values of 12 energies of vacancies' formation and migration by 12% on average; 5 elements' activation energies of self-diffusion by 3% on average; 5 elements' diffusion coefficients at high temperatures by a factor of 6.9 on average (all too low); 7 tracers' activation energies in compounds by 27% on average (5 too high); and 4 tracers' diffusion coefficients in compounds by a factor of 110 on average (all too low). Those are in Al, Co, Cu, Mo, MoSi2, Ni2Si, Ni3Al, NiAl, TiAl and W, and we found no firm value for Ru, Rh or Ir. Only the compounds' tracers were outside our limits. Compounds were taken as exactly stoichiometric, though a slight excess of one element can move their energies by more than these misses."], "members": [{"member": "0.2 at.% more Si", "note": "For the Si antisite with a vacancy: The potential's search left paths untried or unsettled that might be lower. For the Si interstitial: The potential's search left paths untried or unsettled that might be lower.", "r²SCAN": 2.21, "PBEsol": 2.06, "RPBE": 1.89}, {"member": "stoichiometric", "r²SCAN": 3.35, "PBEsol": 3.19, "RPBE": 3.01}, {"member": "0.2 at.% more Ni", "note": "For the Ni antisite with a vacancy: The potential's search left paths untried or unsettled that might be lower.", "r²SCAN": 1.39, "PBEsol": 1.56, "RPBE": 1.27}], "agreement": {"margin": 0.05, "all methods": {"on_each_member's_sign": {"agree": 3, "disagree": 0}, "on_each_pair's_order": {"agree": 3, "disagree": 0}}, "PBEsol against r²SCAN": {"on_each_member's_sign": {"agree": 3, "disagree": 0}, "on_each_pair's_order": {"agree": 3, "disagree": 0}, "mean_difference": -0.0467, "mean_absolute_difference_as_percent_of_the_mean_size": 6.9, "mean_absolute_difference_in_changes_between_members_as_percent_of_their_mean_size": 16.8}, "RPBE against r²SCAN": {"on_each_member's_sign": {"agree": 3, "disagree": 0}, "on_each_pair's_order": {"agree": 3, "disagree": 0}, "mean_difference": -0.26, "mean_absolute_difference_as_percent_of_the_mean_size": 11.2, "mean_absolute_difference_in_changes_between_members_as_percent_of_their_mean_size": 11.2}}}]}